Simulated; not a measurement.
{"formula": "NaAl(CN2)2", "space_group": "Pbcn", "property": "effective masses", "method": {"name": "r²SCAN without spin–orbit coupling or phonons, as the bare bands' conductivity masses, averaged over each edge's carriers at 300 K", "program": "The DFT code and BoltzTraP2 26.3.1", "known_error": "In our tests against HSE06 with spin–orbit coupling, r²SCAN's mean masses were 8% off for the electrons of 12 semiconductors and 13% off for the holes of nine, which were mostly too light."}, "notes": ["A carrier's mass is the harmonic mean over directions.", "The distance to the next band is the least at one k-point, among the states within 0.1 eV of the edge.", "The remaining notes are on the crystal's structure and ground state.", "The gap in r²SCAN is typically 20 to 30% too narrow, by our tests."], "values": {"electron_mass_mₑ": 0.69, "electron_masses_by_direction_mₑ": {"along a": 0.36, "along b": 0.71, "along c": 5.5}, "electron_density_of_states_mass_mₑ": 1.1, "effective_density_of_conduction_states_at_300_K_per_cm3": 2.9e+19, "conduction_bottom_at": "Γ", "distance_to_the_next_conduction_band_eV": 0.43, "hole_mass_mₑ": 2.9, "hole_masses_by_direction_mₑ": {"along b": 1.6, "along c": 3.7, "along a": 7.1}, "hole_density_of_states_mass_mₑ": 6.8, "effective_density_of_valence_states_at_300_K_per_cm3": 4.4e+20, "valence_top_at": "Γ", "distance_to_the_next_valence_band_eV": 0.0}, "structure": {"cell": {"a": 9.157, "b": 6.891, "c": 5.513}, "sites": [["Na", "4c", 0, 0.1179, 0.25], ["Al", "4c", 0, 0.6113, 0.25], ["C", "8d", 0.243, 0.3621, 0.0953], ["N", "8d", 0.1138, 0.4084, 0.0622], ["N", "8d", 0.1304, 0.1791, 0.625]], "relaxed_in": "r²SCAN", "starting_structure": "a guess, made by putting other elements into another crystal's structure, and relaxing or resizing it with learned potentials"}, "ground_state": {"method": "r²SCAN", "program": "dft", "energy_above_hull_meV_per_atom": 0, "magnetic_order": "none"}, "run_times": {"this_property": ["r²SCAN single point with band energies, 6 runs (32 atoms, 36 k-points): from 9 s (bands at 190 k-points) to 26 s (bands at 320 k-points) on 16 vCPUs, summing to 1.8 min.", "r²SCAN single point with band energies (32 atoms, 36 k-points, bands at 1 k-point): 20 s on 4 vCPUs (Intel Xeon).", "BoltzTraP2, band interpolation and Boltzmann transport (32 atoms, 8 bands, 668 irreducible k-points): 18 s on 4 vCPUs (Intel Xeon).", "Together these used 31 vCPU-minutes."]}}